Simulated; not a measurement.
{"material": "Cmcm LaRh(010) on F-43m ZrCoBi(100)", "family": "metals on semiconductors and insulators", "design": {"substrate": "ZrCoBi", "film": "LaRh", "fit": 1}, "method": "One abrupt interface between two stoichiometric slabs in vacuum, at 0 K, with the film strained to the substrate. Indices are on the axes of each space group's standard setting. Each crystal was relaxed beforehand in r²SCAN+rVV10 in VASP. The learned potential PET-MAD ranked its faces and endings, and with D3 chose the arrangement, and but for magnetic metals and some other magnets set the film's thinning and inner displacements and each slab's far face, which DFT holds as they are. r²SCAN+rVV10 in our DFT code (PAW, 480 eV, dipole correction) relaxed up to 6 Å on each side of the interface, and the same atoms of each slab alone, for up to three pairs of endings. The values are those of the pair with the highest work of separation less the cost of its two cuts, which is the potential's less what the bare slabs gain in DFT. Band edges are those of the unstrained bulk crystals in HSE06, plus any spin–orbit shift from r²SCAN in VASP, lined up by the atoms' potentials in each slab's middle, and followed to the interface along any field there.", "check_against_measurements": {"summary": "The barriers were compared with published measurements on 249 pairs, whatever face was measured and with a pair's two barriers related by its measured gap, and were 0.45 eV off for electrons and 0.53 for holes (root mean square), with the largest misses on wide gaps. Their differences between two substrates under one metal beat predicting none, though for electrons only narrowly without the gaps of over 5 eV, but those between two metals on one substrate didn't: they were 0.44 eV off against 0.38, though 70% of those measured at 0.2 eV or more had the right sign. The works were compared with those of 62 pairs, mostly from liquid drops on ceramics or glass and then raised by 28% (the median by which the solid metals' calculated surface energies exceed their liquids' measured surface tensions), and were 0.76 J/m² too high on average, most of all on nitrides, SiC and diamond, and their differences were worse than predicting none (1.04 against 0.54 J/m²). The dipole is unchecked. Where two metals' barriers were calculated to differ by 0.65 eV or more, the measured difference was typically a third of that, so a ranking of metals is the calculation's, and may not hold in real contacts. The 25 electron barriers that were calculated at 0.6 eV or less, with 1.5 eV or more for holes, were 0.5 eV too low on average. About a fifth of the library was added after this comparison: most of its magnets, ordered alloys and semimetals, every crystal of over 24 atoms, and those with Pr, Nd or a noble gas. Eleven electron barriers with those metals, seven of them Cr's, were then 0.77 eV off, or 0.43 without Cr on BN, which was 2.2 eV too low. Three more were stopped unfinished.", "properties": {"electron barrier": {"bar": "missed, with an error in a change of substrate of 0.63 eV, against a bar of 0.40 and 1.31 for predicting no change", "least_change_taken_as_resolved": "0.65 eV"}, "hole barrier": {"bar": "missed, with an error in a change of substrate of 0.80 eV, against a bar of 0.40 and 1.71 for predicting no change", "least_change_taken_as_resolved": "0.8 eV"}}, "failed": {"a barrier's change between two metals on one substrate": "an error of 0.44 eV, against a bar of 0.40 and 0.38 for predicting no change", "work of separation": "an error in a change of 1.04 J/m², against a bar of 0.45 and 0.54 for predicting no change"}}, "known_limit": "Against measurements of liquid metals on crystals with a gap, this method's works of separation did worse than predicting no change. They are those of ideal, clean faces, and can be many times the measured ones, above all on diamond, SiC and nitrides. Our DFT code often warns that a k-mesh, which is shifted off Γ, lacks the crystal's symmetry. For 107 bulk crystals with that warning, the HSE06 gaps were within 0.1 eV of VASP's. Its effect on the slabs is untested.", "warnings": ["Nothing tests how far the two crystals would react in time, or whether this interface could be grown. Other faces, endings or oxygen contents can give very different values."], "caution": "Some of these results are doubtful; see the notes after them.", "substrate": {"formula": "ZrCoBi", "space_group": "F-43m", "lattice_lengths_A": [6.167, 6.167, 6.167], "face": "(100)", "cells_in_the_ending": 2, "outer_planes_before_relaxing": "Co, Zr₂Bi₂ at 1.5 Å", "on_the_relaxed_bare_face": "each element's outermost atom lies at a depth of 0.0 Å for Co, 1.0 Å for Bi and 1.3 Å for Zr", "hse06_gap_eV": 1.3, "r2scan_rvv10_gap_without_spin_orbit_coupling_eV": 1.14, "spin_orbit_coupling_included": true, "bare_ionisation_energy_eV": 4.37, "bare_electron_affinity_eV": 3.08}, "film": {"formula": "LaRh", "space_group": "Cmcm", "lattice_lengths_A": [3.966, 11.513, 4.098], "face": "(010)", "cells_in_the_ending": 1, "outer_planes_before_relaxing": "La, Rh at 0.6 Å, Rh at 2.6 Å", "on_the_relaxed_bare_face": "each element's outermost atom lies at a depth of 0.0 Å for La and 0.7 Å for Rh", "note": "The lattice lengths are the unstrained crystal's, and the bare levels the strained film's.", "bare_work_function_eV": 2.67}, "fit": "5 cells of LaRh(010) on 4 of ZrCoBi(100), with [201] along [01-1], in 76.1 Å² and 136 atoms; the film is strained by −1.7% and −4.8% in the plane and +5.0% along its normal", "values": {"electron_barrier_eV": 0.35, "hole_barrier_eV": 0.94, "work_of_separation_J_per_m2": 1.76, "shortest_distance_across_A": 2.6, "interface_dipole_eV": -0.76}, "standard_errors": {}, "definitions": {"electron_barrier_eV": "The substrate's conduction edge less the Fermi level.", "hole_barrier_eV": "The Fermi level less the substrate's valence edge.", "work_of_separation_J_per_m2": "The energy to part the interface into two relaxed slabs, with the film still strained.", "shortest_distance_across_A": "The shortest distance between an atom of the substrate and one of the film.", "interface_dipole_eV": "How far joining raises the film's levels against the substrate's, from where a common vacuum level puts them."}, "search": ["the learned potential PET-MAD, with D3's dispersion, relaxed 32 placings, and has a work of separation of 1.93 J/m² for this one", "ZrCoBi(100) is made neutral by a partly filled outer plane, and ends, before relaxing and in 2 cells of its face, in Co, Zr₂Bi₂ at 1.5 Å", "LaRh ends, before relaxing and in one cell of its face, in La, Rh at 0.6 Å, Rh at 2.6 Å"], "other_endings": [], "bonding": "shortest distance across 2.60 Å (Rh–Co, the film's atom first); contacts within 1.17 times their covalent radii and 0.7 Å of both atoms' shortest: Rh–Co 5.3 per nm² at 2.60–2.81 Å, La–Co 5.3 per nm² at 2.73–3.18 Å, La–Bi 6.6 per nm² at 3.25–3.63 Å, Rh–Zr 1.3 per nm² at 3.40 Å, La–Zr 5.3 per nm² at 3.51–4.02 Å", "structure": {"cell_A": [[0.0, 8.722, 0.0], [-8.722, 0.0, 0.0], [0.0, 0.0, 48.0]], "symbols": "Co Zr Bi Zr Bi Co Co Zr Bi Zr Bi Co Co Zr Bi Zr Bi Co Co Zr Bi Zr Bi Co Co Zr Bi Zr Bi Co Co Zr Bi Zr Bi Co Co Zr Bi Zr Bi Co Co Zr Bi Zr Bi Co Co Zr Bi Zr Bi Co Co Zr Bi Zr Bi Co Co Zr Bi Zr Bi Co Co Zr Bi Zr Bi Co Co Zr Bi Zr Bi Co Co Zr Bi Zr Bi Co Co Zr Bi Zr Bi Co Co Zr Bi Zr Bi Co La Rh Rh La La Rh Rh La La Rh Rh La La Rh Rh La La Rh Rh La La Rh Rh La La Rh Rh La La Rh Rh La La Rh Rh La La Rh Rh La", "substrate_atoms": 96, "positions_from_the_learned_potential_A": [[-8.72, 6.55, 6.53], [-6.34, 2.19, 7.87], [-8.72, 4.16, 7.52], [-2.38, 2.19, 7.87], [-8.72, 0.21, 7.52], [-2.18, 4.37, 9.28], [-6.54, 4.37, 9.28], [-0.0, 8.72, 10.74], [-2.18, 2.19, 10.84], [-8.72, 4.37, 10.74], [-2.19, 6.55, 10.84], [-0.0, 6.54, 12.33], [0.0, 2.18, 12.33], [-6.54, 2.18, 13.87], [-0.0, 4.36, 13.87], [-2.18, 2.18, 13.87], [0.0, 0.0, 13.87], [-2.18, 4.36, 15.42], [-6.54, 4.36, 15.42], [-0.0, 0.0, 16.96], [-2.18, 2.18, 16.96], [0.0, 4.36, 16.96], [-6.54, 2.18, 16.96], [0.0, 6.54, 18.5], [0.0, 2.18, 18.5], [-6.54, 2.18, 20.04], [0.0, 4.36, 20.04], [-2.18, 2.18, 20.04], [0.0, 0.0, 20.04], [-2.18, 4.36, 21.58], [-6.54, 4.36, 21.58], [-0.0, 0.0, 23.13], [-2.18, 2.18, 23.13], [0.0, 4.36, 23.13], [-6.54, 2.18, 23.13], [0.0, 6.54, 24.67], [0.0, 2.18, 24.67], [-6.55, 2.18, 26.25], [-8.72, 4.36, 26.15], [-6.53, 6.55, 26.23], [-8.72, 8.72, 26.16], [-2.18, 4.35, 27.69], [-6.55, 4.35, 27.72], [-8.71, 0.17, 29.14], [-2.33, 2.2, 29.39], [-0.06, 4.19, 29.13], [-6.38, 2.19, 29.48], [-0.01, 2.29, 30.66], [-4.36, 2.19, 6.53], [-1.97, 6.55, 7.87], [-4.36, 8.52, 7.52], [-6.74, 6.55, 7.87], [-4.36, 4.57, 7.52], [-6.54, 0.01, 9.28], [-2.18, 0.01, 9.28], [-4.36, 4.36, 10.74], [-6.54, 6.55, 10.84], [-4.36, 0.01, 10.74], [-6.55, 2.18, 10.84], [-4.36, 2.18, 12.33], [-4.36, 6.54, 12.33], [-2.18, 6.54, 13.87], [-4.36, 0.0, 13.87], [-6.54, 6.54, 13.87], [-4.36, 4.36, 13.87], [-6.54, 0.0, 15.42], [-2.18, 0.0, 15.42], [-4.36, 4.36, 16.96], [-6.54, 6.54, 16.96], [-4.36, 0.0, 16.96], [-2.18, 6.54, 16.96], [-4.36, 2.18, 18.5], [-4.36, 6.54, 18.5], [-2.18, 6.54, 20.04], [-4.36, 0.0, 20.04], [-6.54, 6.54, 20.04], [-4.36, 4.36, 20.04], [-6.54, 0.0, 21.58], [-2.18, 0.0, 21.58], [-4.36, 4.36, 23.13], [-6.54, 6.54, 23.13], [-4.36, 0.0, 23.13], [-2.18, 6.54, 23.13], [-4.36, 2.18, 24.67], [-4.36, 6.54, 24.67], [-2.19, 6.54, 26.2], [-4.37, 0.01, 26.22], [-2.18, 2.17, 26.23], [-4.37, 4.35, 26.16], [-6.55, 0.03, 27.77], [-2.17, 0.02, 27.73], [-4.37, 4.53, 29.17], [-6.71, 6.53, 29.32], [-4.3, 8.58, 29.32], [-2.04, 6.55, 29.27], [-4.41, 6.46, 30.63], [-8.56, 6.98, 41.47], [-5.94, 7.86, 40.87], [-0.71, 5.23, 38.77], [-6.81, 6.11, 38.2], [-0.69, 5.18, 35.63], [-6.72, 6.08, 35.08], [-8.55, 7.02, 33.23], [-6.25, 8.06, 32.33], [-5.07, 5.24, 41.47], [-2.45, 6.11, 40.87], [-5.94, 3.49, 38.77], [-3.33, 4.37, 38.2], [-5.93, 3.5, 35.56], [-3.21, 4.26, 34.94], [-4.89, 5.35, 32.9], [-2.22, 5.9, 32.42], [-1.58, 3.5, 41.47], [-7.68, 4.37, 40.87], [-2.46, 1.74, 38.77], [-8.56, 2.62, 38.2], [-2.5, 1.76, 35.59], [-8.55, 2.62, 35.01], [-1.27, 3.35, 32.76], [-7.39, 4.61, 32.35], [-6.81, 1.75, 41.47], [-4.19, 2.62, 40.87], [-7.69, 8.72, 38.77], [-5.07, 0.88, 38.2], [-7.69, 0.07, 35.61], [-5.16, 0.96, 34.82], [-7.16, 1.96, 32.72], [-4.21, 2.58, 32.34], [-3.32, 0.01, 41.47], [-0.71, 0.88, 40.87], [-4.2, 6.97, 38.77], [-1.58, 7.85, 38.2], [-4.21, 7.01, 35.49], [-1.73, 7.91, 35.06], [-3.66, 8.5, 32.54], [-1.09, 0.65, 32.48]], "relaxed_positions_A": [[-8.72, 6.55, 6.53], [-6.34, 2.19, 7.87], [-8.72, 4.16, 7.52], [-2.38, 2.19, 7.87], [-8.72, 0.21, 7.52], [-2.18, 4.37, 9.28], [-6.54, 4.37, 9.28], [0.0, 8.72, 10.74], [-2.18, 2.19, 10.84], [-8.72, 4.37, 10.74], [-2.19, 6.55, 10.84], [0.0, 6.54, 12.33], [0.0, 2.18, 12.33], [-6.54, 2.18, 13.87], [0.0, 4.36, 13.87], [-2.18, 2.18, 13.87], [0.0, 0.0, 13.87], [-2.18, 4.36, 15.42], [-6.54, 4.36, 15.42], [0.0, 0.0, 16.96], [-2.18, 2.18, 16.96], [0.0, 4.36, 16.96], [-6.54, 2.18, 16.96], [0.0, 6.54, 18.5], [0.0, 2.18, 18.5], [-6.54, 2.18, 20.04], [0.0, 4.36, 20.04], [-2.18, 2.18, 20.04], [0.0, 0.0, 20.04], [-2.18, 4.36, 21.58], [-6.54, 4.36, 21.58], [0.0, 0.0, 23.13], [-2.18, 2.18, 23.13], [0.0, 4.36, 23.13], [-6.54, 2.18, 23.13], [0.0, 6.54, 24.67], [0.0, 2.18, 24.67], [-6.55, 2.18, 26.26], [-8.71, 4.37, 26.16], [-6.52, 6.55, 26.23], [-8.71, 8.72, 26.17], [-2.17, 4.36, 27.72], [-6.54, 4.35, 27.75], [-8.7, 0.13, 29.18], [-2.29, 2.22, 29.39], [-0.05, 4.23, 29.17], [-6.39, 2.19, 29.47], [0.01, 2.29, 30.71], [-4.36, 2.19, 6.53], [-1.97, 6.55, 7.87], [-4.36, 8.52, 7.52], [-6.74, 6.55, 7.87], [-4.36, 4.57, 7.52], [-6.54, 0.01, 9.28], [-2.18, 0.01, 9.28], [-4.36, 4.36, 10.74], [-6.54, 6.55, 10.84], [-4.36, 0.01, 10.74], [-6.55, 2.18, 10.84], [-4.36, 2.18, 12.33], [-4.36, 6.54, 12.33], [-2.18, 6.54, 13.87], [-4.36, 0.0, 13.87], [-6.54, 6.54, 13.87], [-4.36, 4.36, 13.87], [-6.54, 0.0, 15.42], [-2.18, 0.0, 15.42], [-4.36, 4.36, 16.96], [-6.54, 6.54, 16.96], [-4.36, 0.0, 16.96], [-2.18, 6.54, 16.96], [-4.36, 2.18, 18.5], [-4.36, 6.54, 18.5], [-2.18, 6.54, 20.04], [-4.36, 0.0, 20.04], [-6.54, 6.54, 20.04], [-4.36, 4.36, 20.04], [-6.54, 0.0, 21.58], [-2.18, 0.0, 21.58], [-4.36, 4.36, 23.13], [-6.54, 6.54, 23.13], [-4.36, 0.0, 23.13], [-2.18, 6.54, 23.13], [-4.36, 2.18, 24.67], [-4.36, 6.54, 24.67], [-2.19, 6.55, 26.2], [-4.36, 0.01, 26.22], [-2.16, 2.18, 26.23], [-4.36, 4.35, 26.19], [-6.55, 0.04, 27.77], [-2.14, 0.03, 27.73], [-4.37, 4.53, 29.25], [-6.67, 6.54, 29.33], [-4.28, 8.63, 29.31], [-2.03, 6.57, 29.27], [-4.34, 6.59, 30.6], [-8.59, 6.96, 41.61], [-5.98, 7.84, 41.01], [-0.75, 5.21, 38.91], [-6.85, 6.09, 38.34], [-0.74, 5.16, 35.73], [-6.73, 6.07, 35.09], [-8.57, 7.03, 33.3], [-6.36, 8.16, 32.3], [-5.1, 5.22, 41.61], [-2.49, 6.09, 41.01], [-5.98, 3.47, 38.91], [-3.36, 4.35, 38.34], [-5.96, 3.49, 35.64], [-3.28, 4.24, 34.96], [-4.88, 5.3, 32.84], [-2.2, 5.76, 32.42], [-1.61, 3.48, 41.61], [-7.72, 4.35, 41.01], [-2.49, 1.72, 38.91], [-8.6, 2.6, 38.34], [-2.52, 1.71, 35.69], [-8.6, 2.6, 35.1], [-1.28, 3.26, 32.84], [-7.35, 4.65, 32.35], [-6.85, 1.73, 41.61], [-4.23, 2.6, 41.01], [-7.73, 8.7, 38.91], [-5.11, 0.86, 38.34], [-7.71, 0.05, 35.71], [-5.18, 0.93, 34.87], [-7.24, 2.01, 32.83], [-4.28, 2.52, 32.37], [-3.36, -0.01, 41.61], [-0.74, 0.86, 41.01], [-4.24, 6.95, 38.91], [-1.62, 7.83, 38.34], [-4.26, 6.97, 35.54], [-1.77, 7.85, 35.09], [-3.7, 8.39, 32.66], [-1.23, 0.6, 32.45]], "largest_force_eV_per_A": 0.058}, "notes_on_the_results": {"warnings": ["Alone, the slab of ZrCoBi has states deep in its gap, as a face that isn't fully reconstructed does. Its bare levels, the dipole and the work may therefore be far from a real surface's, and so may the line-up where the crystals hardly bond."]}, "run_times": ["structure search with the learned potential PET-MAD and D3 (136 atoms): 154 s on 16 vCPUs (AMD EPYC).", "r²SCAN+rVV10 potentials and edges of a bulk crystal in our DFT code (3 atoms): 6 s on 16 vCPUs (AMD EPYC).", "HSE06 band edges of a bulk crystal in our DFT code (3 atoms): 12 s on 16 vCPUs (Intel Xeon).", "r²SCAN+rVV10 relaxation of a slab in our DFT code, 2 runs (96 to 136 atoms): 96 to 667 s each on 16 vCPUs (AMD EPYC, Intel Xeon).", "r²SCAN+rVV10 single point of a slab in our DFT code (136 atoms): 293 s on 60 vCPUs (Intel Xeon).", "r²SCAN+rVV10 single point of a slab in our DFT code (96 atoms): 623 s on 16 vCPUs (Intel Xeon).", "r²SCAN+rVV10 relaxation of a slab in our DFT code (40 atoms): 178 s on 16 vCPUs (Intel Xeon).", "r²SCAN+rVV10 single point of a slab in our DFT code (40 atoms): 154 s on 16 vCPUs (Intel Xeon)."]}